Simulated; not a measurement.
{"film": "amorphous Ga–Zn oxide (Ga:Zn = 5:1)", "defect": "an added N₂ molecule", "series": "N₂ molecules in amorphous Ga–Zn oxide (Ga:Zn = 5:1), from site to site", "method": "Plane-wave PAW DFT in our DFT code, at the one k-point (¼, ¼, ¼) and at the film's own fixed lattice. r²SCAN found the structures, with the middle of a smooth cutoff at 330 eV in the searches and then at 540 eV. HSE06, DD-PBE0 and HISS are single points at those structures, at 510 eV. DD-PBE0 has 1/ε∞ = 0.309 of exact exchange, by the film's calculated ε∞, and HISS is a double range-separated hybrid. An even number of electrons was relaxed without spin, and then tested for a lower magnetic state in r²SCAN, but not in the hybrids. \"HSE06, relaxed\" is no single point, but has each structure converged again in HSE06. At each charge DFT relaxed starting structures about the site. Where a first round of those gave a form of the wanted sort, with an even number of electrons, a learned potential proposed more. The lowest form of that sort was taken, which needn't be the lowest in the cell. Where hops were searched, it then settled, step by step, into any lower minimum that it reaches with its charge kept, either over less than 0.2 eV or, if that minimum is no hop away, by a way no higher than its lowest hop. The film wasn't annealed about it. Only whole, neutral N₂ was searched. The first starts lay within about 3.5 Å of the chosen O, and were followed wherever they relaxed to. No dispersion correction was added, which would lower a molecule's energy in the film. Its turning and rattling are treated as harmonic vibrations, which is crude in a wide void. A formation energy counts from the free molecule at rest. The edges are from a 2×2×2 mesh through Γ. Electrons that spread over more than a quarter of the atoms are the band's, and give no value. Atoms' charges and spins, lengths and harmonic wavenumbers are r²SCAN's, the last with all but the defect's own atoms held. A free energy adds the ideal gases, those atoms' modes and an O₂'s spin states, less the chosen O's three modes for each O of the film that those atoms include or replace, and no other change in the film's vibrations or edges. To see whether the glass itself had relaxed, each of r²SCAN's forms was undone and relaxed, which can miss a gain. A form one hop away wasn't, and may include one. It's the end of a hop that was recorded, and others may end lower. In, Ga and Zn count as bonded to O, F or N within 2.65, 2.35 and 2.5 Å, and to Cl within 0.35 more. Two anions are bonded within 2.1 Å, or 2.3 with Cl. A metal's count of O leaves out an added O₂. Its bond to O is broken or made if it passes that length by 0.15 Å on both sides. Coordinates are in Å from the middle of the defect's anions, or from the O that has most of a lone hole, as are a form's distances to the chosen site and to other forms. The film's change leaves out any atom that is added or taken out, with its bonds.", "film's_making": "The film is modelled by 8 cubic, periodic and stoichiometric cells of 174 atoms, with no surface and no hydrogen of their own. A learned potential cooled each from a melt, at 10 K/ps from 1,900 to 700 K, at no pressure. r²SCAN relaxed the cells to zero pressure, though a cube keeps a shear stress of about 1 GPa, and aged them: it put a vacancy (neutral, and +2) or a proton at each O, or a hydride beside each metal atom, relaxed, undid that and relaxed again, and kept any form that was over 0.04 eV lower with no O–O or metal–metal bond. A wider search can still find lower ones. A sputtered or ALD film isn't made so, and its structure may differ.", "known_errors": "At 30 sites of ten such defects in three compositions, r²SCAN's search was repeated with up to twice the starts and other random shakes. Of their 55 forms, 51 kept their energy within 0.05 eV. The other four differed by 0.3 to 0.5 eV (20 to 35% of r²SCAN's mean gap), two each way, so a search can miss a lower form. In cells four times as large, relaxed again in r²SCAN at the lower cutoff and with no new search, 55 formation energies moved by 0.13 eV, and 39 levels by 0.12 (root mean squares; both about 9% of that gap). Those of charged added O, of two holes and of two trapped electrons moved by up to 0.5. At the same structures, 16 r²SCAN levels differed in VASP by 0.04 eV, and 47 formation energies by 0.08 (root mean squares; 3 and 6% of that gap).", "lab_check": "No energy or level of this defect in an amorphous film was compared with a measurement, so those and their trends with composition are unchecked.", "cell": {"atoms": "Ga60 Zn12 O102", "side_Å": 12.83, "film's_density_g/cm³": 5.2}, "site": "cell 3, site 112, an O that was chosen beside its cell's widest void", "cell's_gap_eV": {"r²SCAN": 2.12, "HSE06": 3.35, "DD-PBE0": 4.66, "HISS": 4.3, "HSE06, relaxed": 3.4}, "charges": [{"charge": "0", "starting_structures": "27", "it_is": "an N₂ molecule", "bonds": ["N–N at 1.093 Å"], "its_anions": [{"atom": "N", "its_metals_(and_how_many_O_each_has)": "none", "Bader_charge_e": -0.05}, {"atom": "N", "its_metals_(and_how_many_O_each_has)": "none", "Bader_charge_e": -0.01}], "from_the_chosen_site_Å": 2.91, "film's_change": {"furthest_move": "Ga by 0.44 Å", "bonds_broken": "2 Ga–O"}, "atoms_within_3.5_Å_xyz": "N -0.01 -0.52 0.17; N 0.01 0.52 -0.17; O 2.62 -0.64 0.31; O -0.54 0.48 -2.71; O 0.05 1.39 2.47; O -2.11 -0.73 1.89; O -2.45 1.14 -1.26; Ga 2.07 -0.41 2.12; Zn -2.14 -0.57 -2.04; O -1.86 -2.25 -1.02; Ga -0.95 2.16 -2.01; O 2.32 2.18 -0.18; Ga -1.66 1.01 2.56; O 0.81 -1.56 2.80; Ga -0.90 -2.11 2.40; O 1.24 -2.94 -0.98; Ga 3.26 0.72 -0.87; Ga -0.50 -3.40 -0.61", "its_own_atoms'_wavenumbers_cm⁻¹": [2398, 261, 236, 215, 175, 125], "formation_energy_eV": {"r²SCAN": 0.76, "HSE06": 1.11, "DD-PBE0": 1.04, "HISS": 0.95, "HSE06, relaxed": 1.11}, "to_add_for_a_free_energy_eV": {"against": "1 bar of N₂", "100 °C": 0.61}}], "note_on_the_runs": "A run of rough relaxations has up to four, with the time of all and the steps of the longest.", "run_times": ["rough r²SCAN relaxations of a search, in our DFT code, 9 runs (174 to 176 atoms): 55 to 871 s each on 4 vCPUs (AMD EPYC, Intel Xeon).", "relaxations with a learned potential, and not DFT (176 atoms): 5 s on one shared H100.", "r²SCAN relaxation and single point, in our DFT code, 2 runs (174 to 176 atoms): 388 to 404 s each on 8 vCPUs (Intel Xeon).", "single points in HSE06, DD-PBE0, HISS, with the search for lower states, in our DFT code, 2 runs (174 to 176 atoms): 56 to 65 s each on one H100.", "HSE06 relaxation and single point, in our DFT code, 2 runs (174 to 176 atoms): 22 to 24 s each on one H100.", "r²SCAN force constants by finite differences, in our DFT code, 2 runs (174 to 176 atoms): 237 to 591 s each on 8 vCPUs (AMD EPYC).", "the molecule N₂ in each method, with its modes, in our DFT code (2 atoms): 217 s on 8 vCPUs (AMD EPYC).", "single points in r²SCAN, HSE06, DD-PBE0, HISS, with the search for lower states, in our DFT code (174 atoms): 124 s on one H100.", "single points in HSE06, with the search for lower states, in our DFT code (174 atoms): 39 s on one H100."]}